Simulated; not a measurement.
{"formula": "La4Pt7", "space_group": "C222", "property": "Bader charges", "method": {"name": "r²SCAN, with Bader's analysis of the density", "program": "our DFT code", "known_error": "In our tests on over 100 crystals, our DFT code's and VASP's mean charges of an element differed by 0.01 e in the median, and by about 0.3 e at most, in perchlorates, where our DFT code's match a calculation with all the electrons."}, "notes": ["Sites are numbered by element in the order of the structure's list, and are given only where an element's atoms differ by 0.05 e or more.", "A Bader charge is not an oxidation state: in a salt it's usually smaller, and in an alloy it also counts how the atoms share the space.", "Our own script averages the atoms' charges, and gives any maximum of the density on a bond between two like atoms of a non-metal or metalloid to those atoms.", "Electrons between the atoms, as in an electride, count as an atom's unless the density has a maximum there.", "The values leave out spin–orbit coupling."], "structure": {"cell": {"a": 5.795, "b": 14.642, "c": 5.837}, "sites": [["La", "2a", 0, 0, 0], ["La", "2c", 0.5, 0, 0.5], ["La", "4k", 0.25, 0.25, 0.7196], ["Pt", "2b", 0, 0.5, 0], ["Pt", "4h", 0, 0.0957, 0.5], ["Pt", "8l", 0.1822, 0.3427, 0.1791]], "relaxed_in": "r²SCAN", "starting_structure": "a guess, made by putting other elements into another crystal's structure, and relaxing or resizing it with learned potentials"}, "values": {"mean_charges_e": {"La": 1.64, "Pt": -0.94}, "charges_of_unlike_sites_e": {"Pt1": -0.86, "Pt2": -1.06, "Pt3": -0.89}, "mean_basin_volumes_Å3": {"La": 20.1, "Pt": 23.9}}, "ground_state": {"method": "r²SCAN", "program": "our DFT code", "energy_above_hull_meV_per_atom": 2, "magnetic_order": "none"}, "run_times": {"this_property": ["Our DFT code, r²SCAN single point with Bader charges (11 atoms, 420 k-points): 25 s on 16 vCPUs (AMD EPYC)."]}}